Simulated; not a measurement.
{"property": "how strain changes a point defect's energies", "host": "monoclinic ZrO2", "formula": "ZrO2", "defect": "Ga on a site of Zr paired with an interstitial F", "symbol": "Ga_Zr–F_i", "method": "Plane-wave PAW DFT, in a supercell of 144 sites with one k-point away from Γ, Gaussian smearing of 0.01 eV and no symmetry, at 0 K and without vibrations, dispersion or spin–orbit coupling. Each charge starts from its own lowest site, structure and spin, which a search of many sites, rebonded shapes and random moves had found in r²SCAN and HSE06, without strain and with an older build. HSE06 relaxed the atoms to 0.005 eV/Å without strain, and to 0.01 at each strain of the series. DD-r²SCAN and r²SCAN each moved the atoms again, without strain. Each method has its own lattice and elastic constants, and its cutoff's middle is 510 eV in HSE06, 570 eV in DD-r²SCAN and 570 eV in r²SCAN. DD-r²SCAN is a dielectric-dependent global hybrid on r²SCAN, whose 20.6% of exact exchange is the inverse of r²SCAN's optical permittivity. Each relaxed cell was searched for lower electronic states. A strained one starts from the unstrained structure and magnetic order, so another form may come lower under strain. Dipoles come from the stress less the perfect supercell's, averaged over the defect's own symmetry. Charged formation energies have Kumagai and Oba's correction, with r²SCAN's static permittivity and its slope in the strain. Their dipoles take the band edge's own slope, in place of the program's estimated offset.", "known_error": "Against measurements, and as a share of their mean size, HSE06 missed the volumes of 12 dopants in Si, Ge, GaAs and diamond by 20% on average, the pressure shifts of 16 levels in Si, Ge, GaAs and InP by 19%, and the traceless dipoles of 6 defects in Si and diamond by 26%, with every clear sign right. Most of those levels' shifts are largely the band's own. No other host was checked, and so no oxide or nitride.", "definitions": "Strain and stress are positive in tension. The conventional cell's a lies along x and its b in the plane of x and y, and tensors are listed as xx, yy, zz, yz, xz and xy. The elastic dipole is minus the formation energy's slope in the strain, with the atoms' chemical potentials fixed. The relaxation volume is that energy's slope in the pressure, where 1 Å³ is 6.24 meV/GPa. It's the crystal's change of volume at a fixed number of sites. An atom's listed neighbours are only its nearest, and may leave out bonds that are over about a tenth longer. A charged defect's values depend on where its electrons go, and have the Fermi level tied to the valence band's top unless they name the conduction band. Where a strain splits either edge, dipoles and slopes take its mean, while the series takes the highest valence state and the lowest conduction one. Under biaxial strain the crystal is a film on the named plane with a free face, and under uniaxial stress a bar along the named direction with free sides, both by linear elasticity. The values hold only for the printed form and its copies under the host's symmetry. Any form on an unlike site or along an unlike bond wasn't strained, though it can lie close in energy and have slopes of the other sign.", "notes": ["By the search it can also take the charge +1, at which it wasn't strained."], "host_crystal": {"space_group": "P2_1/c", "a_b_c_Å": {"HSE06": [5.15, 5.197, 5.323], "DD-r²SCAN": [5.135, 5.199, 5.305], "r²SCAN": [5.153, 5.225, 5.33]}, "β_in_HSE06_degrees": 99.6, "volume_per_atom_Å3": {"HSE06": 11.71, "DD-r²SCAN": 11.65, "r²SCAN": 11.8}, "bulk_modulus_GPa": {"HSE06": 203, "DD-r²SCAN": 185, "r²SCAN": 176}, "elastic_constants_in_HSE06_GPa": {"C11": 344, "C12": 177, "C13": 107, "C15": 45, "C22": 393, "C23": 170, "C25": -6, "C33": 293, "C35": 1, "C44": 87, "C46": -10, "C55": 92, "C66": 130}, "band_gap_eV": {"HSE06": 5.3, "DD-r²SCAN": 6.02, "r²SCAN": 4.15}, "gap_under_pressure_meV_per_GPa": {"HSE06": -3.6, "DD-r²SCAN": 1.9, "r²SCAN": 0.8}, "dipole_to_add_per_unit_charge_for_the_conduction_band_in_HSE06_eV": [0.1, 3.7, -3.5, 0.0, -2.1, 0.0]}, "states": [{"charge": 0, "net_spin_μB": 0, "structure_in_HSE06": {"point_group_within_0.1_Å": "1", "in_words": "One Ga has 4 O at 1.90 to 1.99 Å, and lies 0.21 Å from a site of Zr, which in the perfect crystal has 7 neighbours at a mean 2.15 Å. One F has 2 Zr at 2.15 to 2.18 Å, 4 O at 2.38 to 2.53 Å and 1 Ga at 2.51 Å, and lies 0.84 Å from a site of O, which in the perfect crystal has 3 neighbours at a mean 2.08 Å. One O lies between the sites, with 1 O at 1.44 Å and 2 Zr at 2.17 to 2.25 Å. The host's other largest moves are O by 0.36 Å.", "nearest_atoms_Å": ["O 0.16 0.13 -1.98", "Ga 0.51 0.55 1.87", "F -0.65 -0.77 0.08", "O 0.25 -0.98 -2.89", "O -0.59 -0.84 2.55", "O -1.00 1.56 1.26", "O 1.26 1.90 3.03", "O 1.83 -0.44 0.75", "Zr 1.02 -1.67 -0.93", "Zr 1.51 0.65 -3.60", "Zr -1.84 0.94 -0.56", "O -0.65 -2.83 -1.37", "O -3.07 -0.58 0.71"]}, "Bader_charges_and_volumes_in_HSE06": "Ga +2.03 e and 7.8 Å³; F -0.81 e and 10.6 Å³; O -0.67 e and 10.1 Å³; the perfect host's O -1.36 e and 12.7 Å³; the perfect host's Zr +2.73 e and 9.8 Å³", "elastic_dipole_eV": {"HSE06": [1.1, -5.3, 8.9, -3.2, 3.0, 4.1], "DD-r²SCAN": [1.7, -7.4, 11.3, -3.1, 3.0, 4.2], "r²SCAN": [2.5, -6.6, 11.4, -3.0, 2.8, 4.1]}, "relaxation_volume_Å3": {"HSE06": 2.6, "DD-r²SCAN": 5.3, "r²SCAN": 5.9}, "slopes_of_the_formation_energy": {"meV_per_%_of_biaxial_strain": {"(0 0 1)": {"HSE06": 139, "DD-r²SCAN": 181, "r²SCAN": 166}}, "meV_per_%_of_strain_under_uniaxial_stress": {"[1 0 0]": {"HSE06": -5, "DD-r²SCAN": -30, "r²SCAN": -32}}}}, {"charge": -2, "net_spin_μB": 0, "structure_in_HSE06": {"point_group_within_0.1_Å": "1", "in_words": "One Ga has 4 O at 1.90 to 1.95 Å, and lies 0.24 Å from a site of Zr, which in the perfect crystal has 7 neighbours at a mean 2.15 Å. One F lies between the sites, with 2 Zr at 2.16 to 2.29 Å, 4 O at 2.39 to 2.45 Å and 1 Zr at 2.48 Å. One O lies between the sites, with 2 Zr at 2.03 to 2.09 Å, 1 Zr at 2.34 Å, 1 F at 2.39 Å and 1 O at 2.41 Å. A site of O, which in the perfect crystal has 3 neighbours at a mean 2.08 Å, is empty, with 1 Zr at 1.80 Å, 1 Zr at 1.96 Å and 1 Ga at 2.34 Å from its middle. The host's other largest moves are O by 0.48 Å, O by 0.37 Å and Zr by 0.32 Å.", "nearest_atoms_Å": ["Ga 0.58 0.60 1.79", "O 0.25 0.42 -1.50", "F -0.75 -1.02 0.13", "Zr -1.55 0.94 -0.74", "O -0.55 -0.76 2.49", "O -0.93 1.56 1.14", "O 1.30 1.97 2.93", "Zr 0.94 -1.52 -1.12", "O 1.88 -0.36 0.69", "Zr 1.37 0.56 -3.55", "O -3.06 -0.52 0.59", "O -0.60 -2.83 -1.52", "O 0.46 -1.24 -3.25", "Zr -2.17 -1.92 1.94"]}, "Bader_charges_and_volumes_in_HSE06": "Ga +2.02 e and 7.7 Å³; F -0.81 e and 10.3 Å³; O -1.31 e and 11.7 Å³", "elastic_dipole_eV": {"HSE06": [-3.3, -1.0, -1.9, 0.1, 6.8, 2.1], "DD-r²SCAN": [-2.4, -4.1, 1.4, 0.5, 7.0, 1.8], "r²SCAN": [-1.8, -3.5, 1.8, 0.5, 6.6, 1.8]}, "relaxation_volume_Å3": {"HSE06": -2.9, "DD-r²SCAN": -2.0, "r²SCAN": -1.6}, "relaxation_volume_with_the_Fermi_level_at_the_conduction_band_Å3": {"HSE06": -1.7, "DD-r²SCAN": -2.6, "r²SCAN": -1.9}, "slopes_of_the_formation_energy": {"meV_per_%_of_biaxial_strain": {"(0 0 1)": {"HSE06": 54, "DD-r²SCAN": 105, "r²SCAN": 95}}, "meV_per_%_of_strain_under_uniaxial_stress": {"[1 0 0]": {"HSE06": 61, "DD-r²SCAN": 45, "r²SCAN": 41}}}}], "levels": [{"transition": "(0/-2)", "above_the_valence_band_eV": {"HSE06": 2.1, "DD-r²SCAN": 2.34, "r²SCAN": 1.23}, "growth_of_its_distance_from_the_valence_band_meV_per_GPa": {"HSE06": -17, "DD-r²SCAN": -23, "r²SCAN": -23}, "growth_of_its_distance_from_the_conduction_band_meV_per_GPa": {"HSE06": 14, "DD-r²SCAN": 25, "r²SCAN": 24}}], "agreement_of_the_methods": "Each of the defect's volumes and slopes has 3 methods. Of the 9 that aren't close to zero, they agree on every sign, and their range is a median 44% of the largest size. They agree on the order of the charges' volumes.", "series_in_HSE06": {"hydrostatic_pressure": {"volume_change_%": [-1.5, 0.0, 1.5], "pressure_GPa": [2.91, 0.0, -3.05], "band_gap_eV": [5.294, 5.296, 5.311], "charge_0": {"change_in_formation_energy_meV": [69, 0, -43], "mean_distance_from_Ga_to_its_4_nearest_O_Å": [1.931, 1.934, 1.939], "mean_distance_from_F_to_its_2_nearest_Zr_Å": [2.157, 2.163, 2.169]}, "charge_-2": {"change_in_formation_energy_meV": [-36, 0, 63], "mean_distance_from_Ga_to_its_4_nearest_O_Å": [1.919, 1.921, 1.924], "mean_distance_from_F_to_its_2_nearest_Zr_Å": [2.22, 2.224, 2.228]}, "(0/-2)_above_the_valence_band_eV": [2.052, 2.104, 2.157]}, "biaxial_strain_on_(0 0 1)": {"strain_%": [-2.0, -1.0, 0.0, 1.0, 2.0], "stress_GPa": [-8.19, -4.09, 0.0, 3.97, 7.74], "volume_change_per_unit_strain": 1.05, "band_gap_eV": [5.553, 5.396, 5.296, 5.226, 5.17], "rise_of_the_valence_top_beyond_its_mean_slope_meV": [-42, -12, 0, -10, -36], "charge_0": {"change_in_formation_energy_meV": [-295, -147, 0, 128, 233], "mean_distance_from_Ga_to_its_4_nearest_O_Å": [1.91, 1.923, 1.934, 1.946, 1.957], "mean_distance_from_F_to_its_2_nearest_Zr_Å": [2.148, 2.156, 2.163, 2.17, 2.178]}, "charge_-2": {"change_in_formation_energy_meV": [-33, -37, 0, 61, 122], "mean_distance_from_Ga_to_its_4_nearest_O_Å": [1.9, 1.911, 1.921, 1.931, 1.94], "mean_distance_from_F_to_its_2_nearest_Zr_Å": [2.224, 2.225, 2.224, 2.221, 2.218]}, "(0/-2)_above_the_valence_band_eV": [2.235, 2.159, 2.104, 2.07, 2.049]}, "uniaxial_stress_along_[1 0 0]": {"strain_%": [-1.0, 0.0, 1.0], "stress_GPa": [-2.3, 0.0, 2.43], "volume_change_per_unit_strain": 0.47, "band_gap_eV": [5.296, 5.296, 5.285], "charge_0": {"change_in_formation_energy_meV": [12, 0, -0.0], "mean_distance_from_Ga_to_its_4_nearest_O_Å": [1.932, 1.934, 1.937], "mean_distance_from_F_to_its_2_nearest_Zr_Å": [2.158, 2.163, 2.168]}, "charge_-2": {"change_in_formation_energy_meV": [-56, 0, 67], "mean_distance_from_Ga_to_its_4_nearest_O_Å": [1.92, 1.921, 1.922], "mean_distance_from_F_to_its_2_nearest_Zr_Å": [2.227, 2.224, 2.223]}, "(0/-2)_above_the_valence_band_eV": [2.07, 2.104, 2.138]}}, "run_times": ["HSE06 relaxation and search for lower states of the perfect supercell, in the DFT code (144 atoms): 37 s on one H200.", "HSE06 relaxation and search for lower states, in the DFT code, 2 runs (145 atoms): 40 to 48 s each on one H100.", "HSE06 relaxations and searches for lower states under strain of the perfect supercell, in the DFT code, 2 runs (144 atoms): 54 to 107 s each on one H100.", "HSE06 relaxations and searches for lower states under strain of the perfect supercell, in the DFT code (144 atoms): 51 s on one H200.", "HSE06 relaxations and searches for lower states under strain, in the DFT code, 2 runs (145 atoms): 227 to 282 s each on one H100.", "DD-r²SCAN relaxation and search for lower states of the perfect supercell, in the DFT code (144 atoms): 49 s on one H200.", "DD-r²SCAN relaxation and search for lower states, in the DFT code, 2 runs (145 atoms): 46 to 48 s each on one H100.", "r²SCAN relaxation and search for lower states of the perfect supercell, in the DFT code (144 atoms): 147 s on 8 vCPUs (AMD EPYC).", "r²SCAN relaxation and search for lower states, in the DFT code, 2 runs (145 atoms): 242 to 282 s each on 8 vCPUs (AMD EPYC 9755)."]}